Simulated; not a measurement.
{"property": "segregation of a dopant, solute or vacancy to a planar fault", "host": "NiAl", "host_structure": "B2", "fault": "antiphase boundary on (1 1 0), with a shift of 1/2[1 -1 1]", "guest": "a vacancy of Ni", "series": ["Guests on sites of Ni at the antiphase boundary on (1 1 0), with a shift of 1/2[1 -1 1] in B2 NiAl"], "definition": "A segregation energy is that of the cell with the guest at a site, less that with it at the reference, 11.2 Å from the fault's middle. A negative one means that the fault binds the guest. As the clean fault relaxed, its two sides moved 0.8 Å sideways from the ideal structure's.", "method": "r²SCAN, with plane waves and PAW, in a fixed periodic cell of 144 sites, in which the faults lie 24 Å apart and the guest 8.1 Å from its images. The learned potential PET-MAD, which knows no charge, relaxed 15 starts, with the guest or its neighbours pushed off each site. r²SCAN relaxed every atom, from each ideal site, keeping each start's symmetry. The plane waves faded out smoothly about a cutoff of 480 eV, with Gaussian smearing of 0.2 eV, and energies are taken to zero width. It was relaxed on 3×3×1 k-points, and its energy is on 9×8×2. The DFT code's search for lower electronic states ran on each final structure, on the coarser mesh, and included magnetic ones. PBEsol and RPBE repeated the main sites as single points on r²SCAN's structures, at 360 and 360 eV. The structures were scaled by 0.999 for PBEsol and 1.018 for RPBE, which brings the pure host to that functional's own volume. There is no spin–orbit coupling, and no vibration or temperature. Neighbours are listed out to 3.03 Å, or to 1.22 times the nearest one's distance if that is more.", "known_errors": "These segregation energies haven't been checked against measurements. Wider or longer cells, or denser k-meshes, moved the energies of ten substitutional solutes in nonmagnetic elemental metals by 0.005 eV (5%) on average, and at most by 0.02. Larger cells weren't tried in compounds. A search with three times the starts and no symmetry changed one of 13 cases drawn at random, none of them an interstitial, by over 0.01 eV. That was Ni in TiN, by 0.06, which can leave its site in several directions. A metal's expansion is an estimate, corrected by the finer mesh's stress and a guessed stiffness, and can differ by 0.05 Å from its relaxed structure's.", "doubts": ["Some of these results are doubtful; see the notes after them."], "segregation_energy_on_the_site_nearest_the_fault's_middle_eV": {"r2SCAN": 0.39, "PBEsol": 0.386, "RPBE": 0.352}, "agreement": "The methods agree on the sign. They span 0.038, or 10% of their mean size.", "lowest_site_near_the_fault": {"height_ang": -5.08, "segregation_energy_eV": {"r2SCAN": -0.041, "PBEsol": -0.038, "RPBE": -0.037}}, "sites": [{"height_ang": -1.04, "segregation_energy_eV": {"r2SCAN": 0.39, "PBEsol": 0.386, "RPBE": 0.352}, "r2SCAN": {"without_the_guest": {"neighbours_ang": "2 Al at 2.468, 2 Al at 2.477, 2 Al at 2.484, 1 Al at 2.497, 2 Ni at 2.673, 4 Ni at 2.864", "bader_charge_e": -1.8}, "neighbours_ang": "2 Al at 2.415, 2 Al at 2.425, 2 Al at 2.460, 1 Al at 2.521, 2 Ni at 2.662, 1 Ni at 2.888, 1 Ni at 2.900, 2 Ni at 2.907", "segregation_on_the_coarser_mesh_eV": 0.411}}, {"height_ang": -3.07, "segregation_energy_eV": {"r2SCAN": 0.065, "PBEsol": 0.058, "RPBE": 0.052}, "r2SCAN": {"without_the_guest": {"neighbours_ang": "2 Al at 2.449, 6 Al at 2.480, 1 Ni at 2.835, 4 Ni at 2.864, 1 Ni at 2.874", "bader_charge_e": -2.0}, "neighbours_ang": "2 Al at 2.365, 2 Al at 2.415, 2 Al at 2.426, 2 Al at 2.431, 2 Ni at 2.886, 1 Ni at 2.891, 3 Ni at 2.911", "segregation_on_the_coarser_mesh_eV": 0.075}}, {"height_ang": -5.08, "segregation_energy_eV": {"r2SCAN": -0.041, "PBEsol": -0.038, "RPBE": -0.037}, "r2SCAN": {"without_the_guest": {"neighbours_ang": "2 Al at 2.476, 6 Al at 2.484, 1 Ni at 2.835, 2 Ni at 2.864, 3 Ni at 2.874", "bader_charge_e": -1.92}, "neighbours_ang": "5 Al at 2.424, 3 Al at 2.427, 1 Ni at 2.878, 1 Ni at 2.896, 1 Ni at 2.901, 1 Ni at 2.907, 2 Ni at 2.915", "segregation_on_the_coarser_mesh_eV": -0.039}}, {"height_ang": -9.14, "segregation_energy_eV": {"r2SCAN": 0.039}, "r2SCAN": {"without_the_guest": {"neighbours_ang": "8 Al at 2.481, 1 Ni at 2.856, 5 Ni at 2.864", "bader_charge_e": -1.93}, "neighbours_ang": "5 Al at 2.422, 1 Al at 2.425, 2 Al at 2.430, 1 Ni at 2.890, 2 Ni at 2.898, 1 Ni at 2.902, 2 Ni at 2.912", "segregation_on_the_coarser_mesh_eV": 0.044}}, {"height_ang": -11.16, "role": "the reference", "stands_at_eV": 0.0, "r2SCAN": {"without_the_guest": {"neighbours_ang": "8 Al at 2.480, 6 Ni at 2.864", "bader_charge_e": -1.94}, "neighbours_ang": "2 Al at 2.417, 2 Al at 2.422, 4 Al at 2.428, 4 Ni at 2.898, 2 Ni at 2.913"}}], "relaxation_volume_at_the_reference_from_the_cell's_pressure_r2SCAN_ang3": -2.9, "clean_fault_r2SCAN": {"energy_mJ_per_m2": 550, "expansion_along_the_normal_ang": 0.09, "volume_for_each_site_ang3": 11.79}, "perfect_crystal_r2SCAN": {"space_group": "Pm-3m (221)", "unstrained_cell_to_which_the_indices_refer": {"a_ang": 2.864, "b_ang": 2.864, "c_ang": 2.864, "alpha": 90.0, "beta": 90.0, "gamma": 90.0}, "bulk_modulus_at_fixed_shape_and_sites_GPa": 176}, "structures_r2SCAN": {"about": "The atoms are those nearest the guest, in Å from it, with z along the fault's normal.", "cell_ang": [[0.0, 8.1, 0.0], [-8.592, 0.0, 0.0], [-1.432, -2.842, 24.389]], "at_a_height_of_-1.04_ang": ["Al 1.407 -1.961 -0.035", "Al -1.409 -1.962 -0.035", "Al 1.406 0.013 -1.974", "Al -1.409 0.013 -1.975", "Al 1.421 2.007 -0.046", "Al -1.423 2.007 -0.045", "Al 0.001 1.242 2.193", "Ni -1.430 -0.745 2.117", "Ni 1.431 -0.746 2.118", "Ni -0.001 -2.035 -2.049", "Ni -0.001 2.058 -2.043", "Ni 2.907 0.003 -0.009", "Ni -2.908 0.004 -0.008", "Al 0.001 -2.787 2.154", "Al -2.863 1.245 2.142", "Al 2.865 1.245 2.142", "Ni -0.001 0.038 -4.007", "Ni 2.848 -2.001 -2.013", "Ni -2.850 -2.002 -2.013", "Ni 2.853 2.024 -2.016", "Ni 0.000 -4.039 -0.006", "Ni -2.855 2.025 -2.016", "Ni 1.422 3.270 2.108", "Ni -1.421 3.271 2.108", "Al 0.000 -0.782 4.126", "Al -2.846 -2.802 2.149", "Al 2.848 -2.802 2.149", "Ni 1.448 1.241 4.151", "Ni -1.446 1.241 4.152"], "at_the_reference": ["Al -1.398 -0.001 1.972", "Al 1.398 0.000 1.972", "Al 1.399 0.001 -1.976", "Al -1.400 0.001 -1.977", "Al 1.398 1.984 0.000", "Al -1.398 1.984 -0.001", "Al 1.398 -1.985 -0.001", "Al -1.399 -1.985 -0.001", "Ni -0.001 2.048 2.048", "Ni 0.000 -2.051 2.046", "Ni 0.001 2.051 -2.050", "Ni 0.000 -2.050 -2.052", "Ni 2.913 -0.001 0.000", "Ni -2.914 0.000 0.001", "Ni -0.001 0.004 4.016", "Ni 2.848 2.009 2.011", "Ni -2.846 -2.011 -2.014", "Ni -2.849 2.009 2.011", "Ni 2.848 -2.010 -2.014", "Ni 2.848 -2.014 2.011", "Ni -2.848 -2.014 2.011", "Ni 0.000 0.004 -4.026", "Ni 2.849 2.011 -2.013", "Ni -2.849 2.012 -2.013", "Ni 0.000 -4.050 0.002"]}, "notes_on_the_results": {"doubts": ["The two farthest sites differ by 0.039 eV, or 10% of the largest energy near the fault, so the reference is that uncertain."]}, "run_times": ["r²SCAN relaxation of the perfect crystal, in the DFT code (2 atoms): 16 s on 8 vCPUs (AMD EPYC).", "a search of a boundary's structures on the learned potential PET-MAD (24 atoms): 40 s on 16 vCPUs (AMD EPYC).", "r²SCAN relaxation of a fault, with single points of it and of the perfect crystal, in the DFT code (24 atoms): 543 s on 16 vCPUs (AMD EPYC).", "a search of a guest's sites and forms on the learned potential PET-MAD (144 atoms): 57 s on 16 vCPUs (AMD EPYC).", "r²SCAN runs of the wide cell without a guest, in the DFT code, 2 runs (144 atoms): 467 to 497 s each on 16 vCPUs (AMD EPYC, Intel Xeon).", "r²SCAN relaxation and single point of a guest at one site, in the DFT code, 5 runs (143 atoms): 917 to 1,031 s each on 32 vCPUs (AMD EPYC, Intel Xeon).", "PBEsol search for the perfect crystal's volume, in the DFT code (2 atoms): 5 s on 8 vCPUs (AMD EPYC).", "PBEsol single points on r²SCAN's structures, in the DFT code, 4 runs (143 atoms): 611 to 781 s each on 16 vCPUs (AMD EPYC).", "RPBE search for the perfect crystal's volume, in the DFT code (2 atoms): 7 s on 8 vCPUs (AMD EPYC).", "RPBE single points on r²SCAN's structures, in the DFT code, 4 runs (143 atoms): 657 to 723 s each on 16 vCPUs (AMD EPYC, Intel Xeon)."]}